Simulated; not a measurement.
{"material": "Pm-3m Ca₃SnO(100) on Fm-3m PbSe(100)", "family": "junctions of semiconductors and insulators", "design": {"substrate": "PbSe", "film": "Ca3SnO", "fit": 1}, "method": "One abrupt interface between two stoichiometric slabs in vacuum, at 0 K, with the film strained to the substrate. Indices are on the axes of each space group's standard setting. Each crystal was relaxed beforehand in r²SCAN+rVV10 in VASP. The learned potential PET-MAD ranked its faces and endings, and with D3 chose the arrangement, and but for magnetic metals and some other magnets set the film's thinning and inner displacements and each slab's far face, which DFT holds as they are. r²SCAN+rVV10 in our DFT code (PAW, 480 eV, dipole correction) relaxed up to 6 Å on each side of the interface, and the same atoms of each slab alone, for up to three pairs of endings. The values are those of the pair with the highest work of separation less the cost of its two cuts, which is the potential's less what the bare slabs gain in DFT. Band edges are those of the unstrained bulk crystals in HSE06, plus any spin–orbit shift, lined up by the atoms' potentials in each slab's middle, and followed to the interface along any field there. The spin–orbit shifts of PbSe and Ca₃SnO are HSE06's own, on that build. They're how far the whole zone's edges move, against the mean potential, when the coupling is turned on.", "check_against_measurements": {"summary": "The valence offsets were compared with published measurements on 103 pairs, whatever face was measured, and the conduction offsets on 40, many of them derived from measured gaps. They were 0.91 and 0.93 eV off (root mean square). Half of the valence offsets were within 0.38 eV, but 19 missed by over 1 eV, and the worst by 3.9 eV. Sorted afterwards, those with a face that is said to be made neutral by a partly filled plane, or with a warning of a field, did no better than predicting no change, and those with a gap of over 6 eV were about 1.2 eV off. The work and the dipole are unchecked. About a fifth of the library was added after this comparison: most of its magnets, ordered alloys and semimetals, every crystal of over 24 atoms, and those with Pr, Nd or a noble gas.", "properties": {"valence offset": {"bar": "missed, with a mean error in a change of 0.92 eV, against a bar of 0.35 and 1.76 for predicting no change", "least_change_taken_as_resolved": "0.95 eV"}, "conduction offset": {"bar": "missed, with a mean error in a change of 0.70 eV, against a bar of 0.35 and 1.42 for predicting no change", "least_change_taken_as_resolved": "0.95 eV"}}}, "known_limit": "Our DFT code often warns that a k-mesh, which is shifted off Γ, lacks the crystal's symmetry. For 107 bulk crystals with that warning, the HSE06 gaps were within 0.1 eV of VASP's. Its effect on the slabs is untested.", "warnings": ["Nothing tests how far the two crystals would react in time, or whether this interface could be grown. Other faces, endings or oxygen contents can give very different values."], "caution": "Some of these results are doubtful; see the notes after them.", "substrate": {"formula": "PbSe", "space_group": "Fm-3m", "lattice_lengths_A": [6.145, 6.145, 6.145], "face": "(100)", "cells_in_the_ending": 1, "outer_planes_before_relaxing": "PbSe, PbSe at 3.1 Å", "on_the_relaxed_bare_face": "each element's outermost atom lies at a depth of 0.0 Å for Se and 0.1 Å for Pb", "hse06_gap_eV": 0.15, "r2scan_rvv10_gap_without_spin_orbit_coupling_eV": 0.57, "spin_orbit_coupling_included": true, "bare_ionisation_energy_eV": 4.53, "bare_electron_affinity_eV": 4.37}, "film": {"formula": "Ca3SnO", "space_group": "Pm-3m", "lattice_lengths_A": [4.809, 4.809, 4.809], "face": "(100)", "cells_in_the_ending": 2, "outer_planes_before_relaxing": "Ca₂O, Ca₂Sn₂ at 2.4 Å", "on_the_relaxed_bare_face": "each element's outermost atom lies at a depth of 0.0 Å for O, 0.0 Å for Ca and 2.1 Å for Sn", "note": "The lattice lengths are the unstrained crystal's, and the bare levels the strained film's.", "hse06_gap_eV": 0.19, "r2scan_rvv10_gap_without_spin_orbit_coupling_eV": 0.12, "spin_orbit_coupling_included": true, "bare_ionisation_energy_eV": 1.62, "bare_electron_affinity_eV": 1.43}, "fit": "4 cells of Ca₃SnO(100) on 5 of PbSe(100), with [010] along [01-3], in 94.4 Å² and 180 atoms; the film is strained by +1.0% and +1.0% in the plane and −0.4% along its normal", "values": {"valence_offset_eV": null, "conduction_offset_eV": null, "work_of_separation_J_per_m2": 0.83, "shortest_distance_across_A": 2.42, "interface_dipole_eV": null, "alignment": null}, "standard_errors": {"valence_offset_eV": null, "conduction_offset_eV": null, "interface_dipole_eV": null}, "definitions": {"valence_offset_eV": "The film's valence edge less the substrate's.", "conduction_offset_eV": "The film's conduction edge less the substrate's.", "work_of_separation_J_per_m2": "The energy to part the interface into two relaxed slabs, with the film still strained.", "shortest_distance_across_A": "The shortest distance between an atom of the substrate and one of the film.", "interface_dipole_eV": "How far joining raises the film's levels against the substrate's, from where a common vacuum level puts them.", "standard_errors": "Rough allowances for tied endings, a field in a slab, charge in r²SCAN's bands or a semimetal's gap on the k-mesh. They aren't statistical, and leave out the method's own error."}, "search": ["the learned potential PET-MAD, with D3's dispersion, relaxed 32 placings, and has a work of separation of 0.78 J/m² for this one", "PbSe ends, before relaxing and in one cell of its face, in PbSe, PbSe at 3.1 Å", "Ca₃SnO(100) is made neutral by a partly filled outer plane, and ends, before relaxing and in 2 cells of its face, in Ca₂O, Ca₂Sn₂ at 2.4 Å"], "other_endings": [], "bonding": "shortest distance across 2.42 Å (O–Pb, the film's atom first); contacts within 1.17 times their covalent radii and 0.7 Å of both atoms' shortest: O–Pb 1.1 per nm² at 2.42 Å, Ca–Se 7.4 per nm² at 2.83–3.23 Å, Sn–Pb 1.1 per nm² at 3.05 Å, Ca–Pb 3.2 per nm² at 3.21–3.51 Å", "structure": {"cell_A": [[4.345, 8.69, 0.0], [-8.69, 4.345, 0.0], [0.0, 0.0, 61.44]], "symbols": "Pb Se Pb Se Pb Se Pb Se Pb Se Pb Se Pb Se Pb Se Pb Se Pb Se Pb Se Pb Se Pb Se Pb Se Pb Se Pb Se Pb Se Pb Se Pb Se Pb Se Pb Se Pb Se Pb Se Pb Se Pb Se Pb Se Pb Se Pb Se Pb Se Pb Se Pb Se Pb Se Pb Se Pb Se Pb Se Pb Se Pb Se Pb Se Pb Se Pb Se Ca Ca O Ca Sn Ca Sn Ca Ca O Ca Ca O Ca Sn Ca Sn Ca Ca O Ca Ca O Ca Sn Ca Sn Ca Ca O Ca Ca O Ca Sn Ca Sn Ca Ca O Ca Ca O Ca Sn Ca Sn Ca Ca O Ca Ca O Ca Sn Ca Sn Ca Ca O Ca Ca O Ca Sn Ca Sn Ca Ca O Ca Ca O Ca Sn Ca Sn Ca Ca O Ca Ca O Ca Sn Ca Sn Ca Ca O Ca Ca O Ca Sn Ca Sn Ca Ca O", "substrate_atoms": 80, "positions_from_the_learned_potential_A": [[-2.18, 6.52, 6.94], [-4.35, 4.34, 6.92], [-4.35, 4.34, 9.82], [-2.18, 6.51, 9.82], [-2.17, 6.52, 13.02], [-4.35, 4.35, 13.02], [-4.35, 4.35, 16.1], [-2.17, 6.52, 16.1], [-2.17, 6.52, 19.17], [-4.35, 4.35, 19.17], [-4.35, 4.35, 22.24], [-2.17, 6.52, 22.24], [-2.15, 6.54, 25.33], [-4.33, 4.34, 25.58], [-4.3, 4.26, 28.51], [-2.37, 6.64, 28.42], [-2.18, 10.86, 6.94], [-4.35, 8.68, 6.92], [-4.35, 8.69, 9.82], [-2.18, 10.86, 9.82], [-2.17, 10.86, 13.02], [-4.35, 8.69, 13.02], [-4.35, 8.69, 16.1], [-2.17, 10.86, 16.1], [-2.17, 10.86, 19.17], [-4.35, 8.69, 19.17], [-4.35, 8.69, 22.24], [-2.17, 10.86, 22.24], [-2.12, 10.87, 25.34], [-4.33, 8.69, 25.25], [-4.36, 8.92, 28.09], [-2.18, 10.84, 28.44], [-6.52, 6.52, 6.94], [-4.35, 13.03, 6.92], [4.34, 8.69, 9.82], [-6.52, 6.51, 9.82], [-6.52, 6.52, 13.02], [0.0, 0.0, 13.02], [0.0, 0.0, 16.1], [-6.52, 6.52, 16.1], [-6.52, 6.52, 19.17], [0.0, 0.0, 19.17], [0.0, 0.0, 22.24], [-6.52, 6.52, 22.24], [-6.5, 6.47, 25.28], [-8.67, 4.36, 25.58], [-8.65, 4.34, 28.56], [-6.55, 6.48, 28.42], [2.17, 6.52, 6.94], [-0.0, 4.34, 6.92], [-0.0, 4.34, 9.82], [2.17, 6.51, 9.82], [2.17, 6.52, 13.02], [0.0, 4.35, 13.02], [0.0, 4.35, 16.1], [2.17, 6.52, 16.1], [2.17, 6.52, 19.17], [0.0, 4.35, 19.17], [0.0, 4.35, 22.24], [2.17, 6.52, 22.24], [2.15, 6.6, 25.19], [0.02, 4.32, 25.45], [0.09, 4.1, 28.28], [2.14, 6.54, 28.16], [-2.18, 2.17, 6.94], [-0.0, 8.68, 6.92], [-0.0, 8.69, 9.82], [-2.18, 2.17, 9.82], [-2.17, 2.17, 13.02], [0.0, 8.69, 13.02], [0.0, 8.69, 16.1], [-2.17, 2.17, 16.1], [-2.17, 2.17, 19.17], [0.0, 8.69, 19.17], [0.0, 8.69, 22.24], [-2.17, 2.17, 22.24], [-2.21, 2.12, 25.43], [-0.01, 8.68, 25.38], [0.11, 8.49, 28.6], [-2.18, 2.21, 28.55], [1.02, 9.81, 54.47], [-4.33, 4.54, 54.5], [-2.38, 3.0, 54.52], [-2.21, 3.34, 52.26], [-1.25, 10.68, 52.42], [-0.3, 7.16, 52.32], [-3.43, 6.34, 52.08], [0.92, 9.59, 50.01], [-4.52, 4.14, 49.88], [-2.35, 3.06, 49.85], [-1.26, 5.24, 49.78], [-2.34, 8.52, 49.92], [-0.17, 7.43, 49.93], [-2.34, 3.07, 47.51], [-1.26, 10.68, 47.51], [-0.17, 7.42, 47.51], [-3.43, 6.33, 47.51], [0.92, 9.59, 45.11], [-4.52, 4.16, 45.11], [-2.34, 3.07, 45.11], [-1.26, 5.24, 45.11], [-2.34, 8.5, 45.11], [-0.17, 7.42, 45.11], [-2.34, 3.07, 42.72], [-1.26, 10.68, 42.72], [-0.17, 7.42, 42.72], [-3.43, 6.33, 42.72], [0.92, 9.59, 40.32], [-4.52, 4.16, 40.32], [-2.34, 3.07, 40.32], [-1.26, 5.24, 40.32], [-2.34, 8.5, 40.32], [-0.17, 7.42, 40.32], [-2.34, 3.07, 37.93], [-1.26, 10.68, 37.93], [-0.17, 7.42, 37.93], [-3.43, 6.33, 37.93], [0.93, 9.61, 35.63], [-4.5, 4.18, 35.51], [-2.34, 3.07, 35.51], [-1.26, 5.24, 35.38], [-2.35, 8.47, 35.56], [-0.17, 7.41, 35.58], [-2.46, 2.85, 33.02], [-1.27, 10.71, 33.39], [-0.04, 7.76, 33.11], [-3.45, 6.28, 33.09], [-1.25, 5.65, 30.88], [-2.28, 9.07, 30.86], [-0.13, 7.54, 30.86], [-3.32, 11.98, 54.47], [0.02, 2.37, 54.5], [-6.73, 5.18, 54.52], [-6.55, 5.52, 52.26], [3.09, 8.51, 52.42], [-4.64, 9.33, 52.32], [0.92, 4.17, 52.08], [-3.43, 11.77, 50.01], [-0.18, 1.97, 49.88], [-6.7, 5.23, 49.85], [-5.6, 7.42, 49.78], [2.01, 6.35, 49.92], [-4.51, 9.6, 49.93], [-6.69, 5.24, 47.51], [3.09, 8.5, 47.51], [-4.52, 9.59, 47.51], [0.92, 4.16, 47.51], [-3.43, 11.76, 45.11], [-0.17, 1.99, 45.11], [-6.69, 5.24, 45.11], [-5.6, 7.42, 45.11], [2.0, 6.33, 45.11], [-4.52, 9.59, 45.11], [-6.69, 5.24, 42.72], [3.09, 8.5, 42.72], [-4.52, 9.59, 42.72], [0.92, 4.16, 42.72], [-3.43, 11.76, 40.32], [-0.17, 1.99, 40.32], [-6.69, 5.24, 40.32], [-5.6, 7.42, 40.32], [2.0, 6.33, 40.32], [-4.52, 9.59, 40.32], [-6.69, 5.24, 37.93], [3.09, 8.5, 37.93], [-4.52, 9.59, 37.93], [0.92, 4.16, 37.93], [-3.43, 11.77, 35.65], [-0.17, 2.01, 35.49], [-6.69, 5.25, 35.52], [-5.62, 7.41, 35.43], [1.97, 6.32, 35.53], [-4.53, 9.56, 35.6], [-6.8, 4.99, 33.11], [3.13, 8.52, 33.31], [-4.4, 9.77, 33.21], [0.86, 4.16, 33.01], [-5.51, 7.5, 30.97], [2.23, 6.56, 30.98], [-4.58, 9.44, 30.97]], "relaxed_positions_A": [[-2.18, 6.52, 6.94], [-4.35, 4.34, 6.92], [-4.35, 4.34, 9.82], [-2.18, 6.51, 9.82], [-2.17, 6.52, 13.02], [-4.35, 4.35, 13.02], [-4.35, 4.35, 16.1], [-2.17, 6.52, 16.1], [-2.17, 6.52, 19.17], [-4.35, 4.35, 19.17], [-4.35, 4.35, 22.24], [-2.17, 6.52, 22.24], [-2.17, 6.59, 25.4], [-4.3, 4.34, 25.49], [-4.49, 4.28, 28.43], [-2.44, 6.83, 28.39], [-2.18, 10.86, 6.94], [-4.35, 8.68, 6.92], [-4.35, 8.69, 9.82], [-2.18, 10.86, 9.82], [-2.17, 10.86, 13.02], [-4.35, 8.69, 13.02], [-4.35, 8.69, 16.1], [-2.17, 10.86, 16.1], [-2.17, 10.86, 19.17], [-4.35, 8.69, 19.17], [-4.35, 8.69, 22.24], [-2.17, 10.86, 22.24], [-2.15, 10.89, 25.43], [-4.33, 8.73, 25.2], [-4.5, 9.15, 28.12], [-2.14, 10.89, 28.43], [-6.52, 6.52, 6.94], [-4.35, 13.03, 6.92], [4.34, 8.69, 9.82], [-6.52, 6.51, 9.82], [-6.52, 6.52, 13.02], [0.0, 0.0, 13.02], [0.0, 0.0, 16.1], [-6.52, 6.52, 16.1], [-6.52, 6.52, 19.17], [0.0, 0.0, 19.17], [0.0, 0.0, 22.24], [-6.52, 6.52, 22.24], [-6.49, 6.49, 25.29], [-8.65, 4.39, 25.19], [-8.97, 4.9, 30.36], [-6.56, 6.54, 28.28], [2.17, 6.52, 6.94], [-0.0, 4.34, 6.92], [-0.0, 4.34, 9.82], [2.17, 6.51, 9.82], [2.17, 6.52, 13.02], [0.0, 4.35, 13.02], [0.0, 4.35, 16.1], [2.17, 6.52, 16.1], [2.17, 6.52, 19.17], [0.0, 4.35, 19.17], [0.0, 4.35, 22.24], [2.17, 6.52, 22.24], [2.23, 6.69, 25.28], [-0.0, 4.34, 25.44], [0.2, 4.16, 28.3], [2.7, 7.37, 28.27], [-2.18, 2.17, 6.94], [-0.0, 8.68, 6.92], [-0.0, 8.69, 9.82], [-2.18, 2.17, 9.82], [-2.17, 2.17, 13.02], [0.0, 8.69, 13.02], [0.0, 8.69, 16.1], [-2.17, 2.17, 16.1], [-2.17, 2.17, 19.17], [0.0, 8.69, 19.17], [0.0, 8.69, 22.24], [-2.17, 2.17, 22.24], [-2.11, 2.09, 25.22], [0.02, 8.71, 25.35], [0.14, 8.51, 28.67], [-2.09, 2.7, 29.51], [0.99, 9.69, 54.28], [-4.36, 4.42, 54.32], [-2.42, 2.88, 54.34], [-2.24, 3.23, 52.07], [-1.29, 10.57, 52.24], [-0.33, 7.04, 52.14], [-3.46, 6.22, 51.9], [0.89, 9.47, 49.82], [-4.55, 4.03, 49.69], [-2.38, 2.94, 49.67], [-1.29, 5.13, 49.59], [-2.37, 8.4, 49.74], [-0.2, 7.31, 49.75], [-2.37, 2.95, 47.32], [-1.29, 10.56, 47.32], [-0.2, 7.3, 47.32], [-3.46, 6.21, 47.32], [0.89, 9.47, 44.93], [-4.55, 4.04, 44.93], [-2.37, 2.95, 44.93], [-1.29, 5.13, 44.93], [-2.37, 8.39, 44.93], [-0.2, 7.3, 44.93], [-2.37, 2.95, 42.54], [-1.29, 10.56, 42.54], [-0.2, 7.3, 42.54], [-3.46, 6.21, 42.54], [0.89, 9.47, 40.14], [-4.55, 4.04, 40.14], [-2.37, 2.95, 40.14], [-1.29, 5.13, 40.14], [-2.37, 8.39, 40.14], [-0.2, 7.3, 40.14], [-2.37, 2.95, 37.75], [-1.29, 10.56, 37.75], [-0.2, 7.3, 37.75], [-3.46, 6.21, 37.75], [0.88, 9.51, 35.44], [-4.5, 4.04, 35.38], [-2.37, 2.94, 35.37], [-1.29, 5.1, 35.22], [-2.37, 8.36, 35.39], [-0.19, 7.3, 35.38], [-2.58, 2.76, 32.69], [-1.3, 10.58, 33.2], [-0.15, 7.6, 32.96], [-3.47, 6.2, 33.02], [-1.43, 5.47, 30.73], [-2.34, 8.97, 30.67], [-0.12, 7.29, 30.74], [-3.35, 11.86, 54.28], [-0.01, 2.25, 54.32], [-6.76, 5.06, 54.34], [-6.58, 5.4, 52.07], [3.06, 8.39, 52.24], [-4.67, 9.22, 52.14], [0.89, 4.05, 51.9], [-3.46, 11.65, 49.82], [-0.21, 1.85, 49.69], [-6.73, 5.11, 49.67], [-5.63, 7.3, 49.59], [1.98, 6.23, 49.74], [-4.54, 9.48, 49.75], [-6.72, 5.13, 47.32], [3.06, 8.39, 47.32], [-4.55, 9.47, 47.32], [0.89, 4.04, 47.32], [-3.46, 11.64, 44.93], [-0.2, 1.87, 44.93], [-6.72, 5.13, 44.93], [-5.63, 7.3, 44.93], [1.97, 6.21, 44.93], [-4.55, 9.47, 44.93], [-6.72, 5.13, 42.54], [3.06, 8.39, 42.54], [-4.55, 9.47, 42.54], [0.89, 4.04, 42.54], [-3.46, 11.64, 40.14], [-0.2, 1.87, 40.14], [-6.72, 5.13, 40.14], [-5.63, 7.3, 40.14], [1.97, 6.21, 40.14], [-4.55, 9.47, 40.14], [-6.72, 5.13, 37.75], [3.06, 8.39, 37.75], [-4.55, 9.47, 37.75], [0.89, 4.04, 37.75], [-3.44, 11.64, 35.47], [-0.22, 1.89, 35.29], [-6.72, 5.12, 35.36], [-5.64, 7.29, 35.3], [1.94, 6.21, 35.37], [-4.57, 9.48, 35.4], [-6.7, 4.88, 33.03], [3.05, 8.37, 33.1], [-4.44, 9.61, 33.02], [0.83, 3.95, 32.84], [-5.49, 7.27, 30.84], [2.03, 6.28, 30.79], [-4.63, 9.26, 30.76]], "largest_force_eV_per_A": 0.067}, "notes_on_the_results": {"warnings": ["Spin–orbit coupling may close or invert PbSe's gap, so its edges may be out by a few tenths of an eV.", "Ca₃SnO's bare levels, and so the dipole, are those of its partly filled plane, and may be far from a real surface's. So may the line-up, where the crystals hardly bond.", "The joined cell has rearranged, moving an atom of Pb in PbSe by 2.1 Å, and another search could end elsewhere.", "The comparison with measurements had no search of the whole zone, and took every spin–orbit shift from r²SCAN, so it doesn't test how the edges of PbSe and Ca₃SnO are found here."], "why_null": "Values of valence_offset_eV, conduction_offset_eV, interface_dipole_eV and alignment that aren't known to be sound are left out."}, "run_times": ["structure search with the learned potential PET-MAD and D3 (180 atoms): 236 s on 16 vCPUs (AMD EPYC).", "r²SCAN+rVV10 potentials and edges of a bulk crystal in our DFT code, 2 runs (2 to 5 atoms): 4 s each on 16 vCPUs (AMD EPYC).", "HSE06 band edges of a bulk crystal in our DFT code, 2 runs (2 to 5 atoms): 6 to 8 s each on 16 vCPUs (AMD EPYC).", "r²SCAN+rVV10 relaxation of a slab in our DFT code, 3 runs (80 to 180 atoms): 41 to 2,384 s each on 16 vCPUs (AMD EPYC, Intel Xeon).", "r²SCAN+rVV10 single point of a slab in our DFT code, 3 runs (80 to 180 atoms): 24 to 482 s each on 16 vCPUs (AMD EPYC, Intel Xeon).", "HSE06 band edges of PbSe, at listed points and over the zone, in our DFT code (2 atoms): 9 s on 16 vCPUs (Intel Xeon).", "HSE06 band edges of PbSe over the zone, without and with spin–orbit coupling, each started from r²SCAN, in our DFT code (2 atoms): 41 s on 16 vCPUs (Intel Xeon).", "HSE06 band edges of Ca₃SnO, at listed points and over the zone, in our DFT code (5 atoms): 8 s on 16 vCPUs (Intel Xeon).", "HSE06 band edges of Ca₃SnO over the zone, without and with spin–orbit coupling, each started from r²SCAN, in our DFT code (5 atoms): 51 s on 16 vCPUs (Intel Xeon)."]}